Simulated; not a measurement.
{"formula": "Ti10PdSb5", "space_group": "I422", "property": "plasma frequency and Fermi velocity", "method": {"name": "r²SCAN", "program": "The DFT code and BoltzTraP2 26.3.1", "known_error": "In our tests on 28 metals, its plasma frequencies missed the measured ones by 13% in the median and were mostly too high, most of all in the magnets Fe and FeSn, at 1.7 and 2.6 times the measured."}, "notes": ["BoltzTraP2 interpolated the bands from 1188 irreducible k-points. The sums over the Fermi surface are at 300 K, without spin–orbit coupling. The plasma frequency is Drude's, unscreened. All electrons are taken to have one mean free path λ, which isn't calculated. Correlations that make electrons heavier are left out."], "structure": {"cell": {"a": 10.493, "c": 5.266}, "sites": [["Ti", "4c", 0, 0.5, 0], ["Ti", "16k", 0.0766, 0.2244, 0.2478], ["Pd", "2a", 0, 0, 0], ["Sb", "2b", 0, 0, 0.5], ["Sb", "8j", 0.1635, 0.6635, 0.25]], "relaxed_in": "r²SCAN", "starting_structure": "a guess, made by putting other elements into another crystal's structure, and relaxing or resizing it with learned potentials"}, "values": {"plasma_frequency_eV": 1.82, "rms_fermi_velocity_1e5_m_per_s": 1.98, "resistivity_times_mean_free_path_1e-16_ohm_m2": 31.5, "lowest_plasma_frequency_eV": 1.31, "highest_plasma_frequency_eV": 2.56, "resistivity_times_mean_free_path_along_best_axis_1e-16_ohm_m2": 17.8, "resistivity_times_mean_free_path_along_worst_axis_1e-16_ohm_m2": 51.3}, "ground_state": {"method": "r²SCAN", "program": "dft", "energy_above_hull_meV_per_atom": 0, "magnetic_order": "none"}, "notes_on_the_results": {"notes": ["The plasma frequency is 1.31 eV in the ab plane and 2.56 along c, with a root mean square of 1.82. On their own k-mesh, these sums have 0.59 states per eV and atom at the Fermi level.", "The resistivity times λ is 51.3 × 10⁻¹⁶ Ω m² in the ab plane and 17.8 along c, with a harmonic mean of 31.5."]}, "run_times": {"this_property": ["r²SCAN single point with band energies, 9 runs (16 atoms, 160 k-points): from 17 s (bands at 42 k-points) to 2.3 min (bands at 1,188 k-points) on 16 vCPUs, summing to 9.7 min.", "BoltzTraP2, band interpolation and Boltzmann transport, 5 runs (16 atoms, 11 bands): from 3 s (42 irreducible k-points) to 15 s (1,188 irreducible k-points) on 4 vCPUs (AMD EPYC), summing to 30 s.", "Together these used 2.6 vCPU-hours."]}}